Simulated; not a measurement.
{"series": "Reactions of Ga(CH3)3 in the gas: insertion at Ga–CH3", "what_changes": "the other molecule", "about": "These values are gathered from the members' own records, and the series may have further members that aren't given here. A pair of members is compared in the methods that have both. The methods disagree on it if two put it in opposite orders, each by more than any stated margin, and it's otherwise too close to tell if one is within that margin. Signs are counted likewise. A percentage is null where the mean size is within the margin. Agreement between methods doesn't show that they're right.", "quantities": [{"quantity": "the reaction's enthalpy at 298 K, in kJ/mol", "methods_and_checks": ["Single points in def2-TZVPD in PySCF, on ωB97X-D3(BJ) structures (or in a few cases ωB97X-V's) that the learned potential OrbMol-v2 proposed, with harmonic thermal terms. Each is one reaction of free molecules in the gas, which was listed by rule, and the pair may react faster in another way. Against measurements on small molecules, ωB97M-V missed three of our five marks. Its reaction enthalpies are off by 7 kJ/mol on average (8%) in 27 cases with no transition metal, which passed, and by 20 (24%) in 14 with one, which missed. Its 16 rates of abstraction are off threefold on average, which passed. Its 12 other rates are off twentyfold, and their changes between like cases by 106%, which missed. The worst are its only two of transition metals: Ti(NMe2)4 with NH3 is ten million times too slow, for no known reason, and Fe(CO)4 with H2, which changes spin, 20,000 times too fast. Its 20 activation energies are off by 7 kJ/mol (42%), which missed. In that order CCSD(T), which lacks that Ti case, is off by 6%, 16%, elevenfold, eightfold and 21%. Four more cases have no calculated rate. Nearly all the rates are of silanes and germanes, and none is of Mo, W, Ru, Rh or Ir, nor of an exchange between centres, a silylation, an addition to an oxo or a transfer of O."], "members": [{"member": "Ga(CH3)3 + GeH2 → Ga(GeH2CH3)(CH3)2", "note": "Its own record has doubts.", "ωB97M-V": -177.4, "PW6B95-D3(BJ)": -182.8, "PBE0-D3(BJ)": -199.1, "r²SCAN-D4": -202.0}, {"member": "Ga(CH3)3 + SiCl2 → Ga(SiCl2CH3)(CH3)2", "note": "Its own record has doubts.", "ωB97M-V": -168.4, "PW6B95-D3(BJ)": -176.0, "PBE0-D3(BJ)": -192.8, "r²SCAN-D4": -192.3}, {"member": "Ga(CH3)3 + SiF2 → Ga(SiF2CH3)(CH3)2", "note": "Its own record has doubts.", "ωB97M-V": -144.6, "PW6B95-D3(BJ)": -156.7, "PBE0-D3(BJ)": -172.0, "r²SCAN-D4": -175.9}, {"member": "Ga(CH3)3 + SiH2 → Ga(SiH2CH3)(CH3)2", "note": "Its own record has doubts.", "ωB97M-V": -236.1, "PW6B95-D3(BJ)": -248.9, "PBE0-D3(BJ)": -262.3, "r²SCAN-D4": -266.3}, {"member": "Ga(CH3)3 + SiHCl → Ga(SiHClCH3)(CH3)2", "note": "Its own record has doubts.", "ωB97M-V": -205.3, "PW6B95-D3(BJ)": -215.0, "PBE0-D3(BJ)": -230.1, "r²SCAN-D4": -232.3}], "agreement": {"margin": 4.0, "all methods": {"on_each_member's_sign": {"agree": 5, "disagree": 0}, "on_each_pair's_order": {"agree": 10, "disagree": 0}}, "PW6B95-D3(BJ) against ωB97M-V": {"on_each_member's_sign": {"agree": 5, "disagree": 0}, "on_each_pair's_order": {"agree": 10, "disagree": 0}, "mean_difference": -9.52, "mean_absolute_difference_as_percent_of_the_mean_size": 5.1, "mean_absolute_difference_in_changes_between_members_as_percent_of_their_mean_size": 8.8}, "PBE0-D3(BJ) against ωB97M-V": {"on_each_member's_sign": {"agree": 5, "disagree": 0}, "on_each_pair's_order": {"agree": 10, "disagree": 0}, "mean_difference": -24.9, "mean_absolute_difference_as_percent_of_the_mean_size": 13.4, "mean_absolute_difference_in_changes_between_members_as_percent_of_their_mean_size": 6.0}, "r²SCAN-D4 against ωB97M-V": {"on_each_member's_sign": {"agree": 5, "disagree": 0}, "on_each_pair's_order": {"agree": 10, "disagree": 0}, "mean_difference": -27.4, "mean_absolute_difference_as_percent_of_the_mean_size": 14.7, "mean_absolute_difference_in_changes_between_members_as_percent_of_their_mean_size": 9.3}}}]}